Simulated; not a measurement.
{"title": "Diffusion of Ni through hexagonal VN, as an interstitial", "series": ["Guests in hexagonal VN, between the sites", "Ni in conducting nitrides, between the sites"], "method": "Plane-wave PAW DFT in our DFT code, in a neutral periodic cell of the ideal crystal, of fixed size, at 0 K, with no zero-point energy or spin–orbit coupling. The learned potential PET-OMat-S 1.0 proposed starting structures, and gives none of the values. r²SCAN relaxed them with quicker settings: a 2×2×2 k-mesh, a smearing of 0.2 eV, coarser grids, larger cores for a host's late metals, and plane waves that fade out around 390 eV. r²SCAN's energies are single points at those structures, on a 6×6×6 mesh (interpolated from a coarser one) with that cutoff at 510 eV and a search for lower electronic and magnetic states, and are extrapolated from a smearing of 0.1 eV to none. PBEsol, RPBE and optB86b-vdW gave single points on the coarse mesh, with spin only where r²SCAN has moments and with those structures stretched to each one's own lattice, and take r²SCAN's correction for the mesh. ", "search": "The potential found 6 forms and tried 45 paths between them. r²SCAN then made 16 relaxations, screened the saddles that could matter by single points, and made 8 climbing-image elastic bands, from bent starts. No saddle's vibrations were calculated. The search lets the guest push out a host atom that stays near, but adds no other defect to the ideal crystal. This is diffusion through the perfect lattice, while in a real film grain boundaries are often much faster.", "definitions": "The migration barrier is the highest saddle of the lowest path found on which the guest can travel without end, over the defect's lowest form. The highest saddle over the guest's own element is the solution energy plus the barrier. The guest comes from face-centred cubic Ni, whose atoms' moments, in μB, are 0.7 in r²SCAN, 0.6 in PBEsol, 0.7 in RPBE and 0.6 in optB86b-vdW. A relaxation volume is by how much the defect would swell the crystal at a fixed shape (which the bulk modulus also assumes), and directions are on the conventional cell's three axes.", "known_errors": "Interstitials' barriers in compounds haven't been checked against measurements. In tests, a final mesh 1.6 times as dense moved 9 barriers by 0.01 eV on average (0.4% of their size, and 0.03 eV at most), and 21 vacancies' formation energies by 0.03 eV on average (1.4% of their size, and 0.13 eV at most). Cells of twice the size moved 14 barriers by 0.09 eV on average (3.0% of their size, and 0.39 eV at most), and 12 vacancies' formation energies by 0.07 eV on average (2.3% of their size, and 0.29 eV at most). VASP in our DFT code's place moved 7 barriers by 0.01 eV on average (0.3% of their size, and 0.02 eV at most), and 4 vacancies' formation energies by 0.01 eV on average (0.3% of their size, and 0.02 eV at most). The search can miss a lower path or form. Of 53 routes that a test searched again, twice as hard and with other potentials, 4 ended with a saddle or a resting form over 0.1 eV lower, and 2 with one that much higher, by up to 23% of the barrier. ", "host": {"name": "hexagonal VN", "structure": "WC type", "space_group": "P-6m2 (187)", "r²SCAN lattice constants, Å": [2.728, 2.728, 2.633], "r²SCAN bulk modulus, GPa": 359, "supercell": "128 sites, at least 10.53 Å from their images", "formation energy, eV per atom": {"r²SCAN": -1.35, "PBEsol": -1.38, "RPBE": -0.97, "optB86b-vdW": -1.37}, "r²SCAN mean Bader charges, e": {"V": 1.49, "N": -1.49}, "r²SCAN chemical potentials, in eV from the pure elements'": {"V-rich": {"V": 0.0, "N": -2.71}, "N-rich": {"V": -2.71, "N": 0.0}}}, "values": {"migration barrier, eV": {"r²SCAN": 2.88, "PBEsol": 3.12, "RPBE": 2.85, "optB86b-vdW": 2.96}, "solution energy, eV": {"r²SCAN": 7.44, "PBEsol": 7.4, "RPBE": 7.14, "optB86b-vdW": 7.31}, "highest saddle over the guest's own element, eV": {"r²SCAN": 10.32, "PBEsol": 10.52, "RPBE": 9.99, "optB86b-vdW": 10.27}, "directions": "That barrier is for travel along [0 0 1] or any equivalent.", "migration barrier in all three dimensions, eV": {"r²SCAN": 3.04, "PBEsol": 3.12, "RPBE": 2.85, "optB86b-vdW": 2.96}, "agreement": "r²SCAN, PBEsol, RPBE and optB86b-vdW put the migration barrier from 2.85 to 3.12 eV, a spread of 9% of r²SCAN's value."}, "rates": {"about": "Each is log₁₀ of a rate in s⁻¹, as ν exp(−E/kT) with that functional's energy. ν is 5.9 THz, the frequency in a sine-shaped well of the limiting hop's r²SCAN height, length and mass. That leaves out the entropy and the number of equivalent hops, which can add two or more decades, and an error of 0.1 eV is 0.75 decades at 400 °C.", "one interstitial's passages over the highest saddle": {"100 °C": {"r²SCAN": -26.2, "PBEsol": -29.3, "RPBE": -25.8, "optB86b-vdW": -27.2}, "400 °C": {"r²SCAN": -8.8, "PBEsol": -10.6, "RPBE": -8.6, "optB86b-vdW": -9.4}, "800 °C": {"r²SCAN": -0.8, "PBEsol": -1.9, "RPBE": -0.6, "optB86b-vdW": -1.1}}}, "the lowest form, in r²SCAN": {"form": "The guest lies off the sites, 1.57 Å from the nearest.", "guest's nearest atoms' distances, Å": {"N": [1.76, 1.76, 1.77], "V": [2.2, 2.2, 2.2, 2.2, 2.2, 2.2]}, "guest's Bader charge, e": -0.06, "guest's Bader volume, Å³": 8.2, "guest's moment, μB": 0.13, "relaxation volume, Å³": 14.7, "atoms around the guest (x y z from it, Å)": "N -1.53 0.88 0.00; N 0.00 -1.76 0.00; N 1.53 0.88 0.00; V -1.48 -0.86 -1.39; V -1.48 -0.86 1.39; V 0.00 1.71 1.39; V 0.00 1.71 -1.39; V 1.48 -0.86 1.39; V 1.48 -0.86 -1.39; N -1.38 0.80 -2.64; N -1.38 0.80 2.64; N 0.00 -1.59 -2.64; N 0.00 -1.59 2.64; N 1.38 0.80 2.64; N 1.38 0.80 -2.64; N -2.75 -1.59 0.00; N 0.00 3.18 0.00; N 2.76 -1.59 0.00; V -2.76 1.59 1.34; V -2.76 1.59 -1.34; V 0.00 -3.19 1.34; V 0.00 -3.19 -1.34"}, "the highest saddle, in r²SCAN": {"on a hop in which": "the guest moves 2.63 Å", "guest's nearest atoms' distances, Å": {"V": [1.95, 1.95, 1.95], "N": [2.11, 2.11, 2.11, 2.11, 2.11, 2.11]}, "guest's Bader charge, e": 0.57, "guest's Bader volume, Å³": 6.8, "guest's moment, μB": 0.0, "relaxation volume, Å³": 15.4, "atoms around the guest (x y z from it, Å)": "V 0.00 1.95 0.00; V 1.69 -0.97 0.00; V -1.69 -0.97 0.00; N 1.41 0.81 -1.34; N 1.41 0.81 1.34; N -1.41 0.81 1.34; N -1.41 0.81 -1.34; N 0.00 -1.63 1.34; N 0.00 -1.63 -1.34; V 0.00 1.59 2.64; V 0.00 1.59 -2.64; V 1.38 -0.80 2.64; V 1.38 -0.80 -2.64; V -1.38 -0.80 2.64; V -1.38 -0.80 -2.64; V 2.75 1.59 0.00; V -2.75 1.58 0.00; V 0.00 -3.18 0.00"}, "path": {"about": "Energies here are r²SCAN's with the quicker settings, over form A, which is the lowest with the final ones. These hops can be repeated without end, and each round advances the guest by 2.63 Å along [0 0 1] on average.", "forms": {"A": {"energy, eV": 0.0, "form": "The guest lies off the sites, 1.57 Å from the nearest."}}, "hops": [{"from": "A", "to": "A", "in which": "the guest moves 2.63 Å", "top, eV": 2.9}]}, "run_times": ["r²SCAN relaxation of the perfect supercell, in our DFT code (128 atoms): 50 s on 16 vCPUs (AMD EPYC).", "r²SCAN single points at the full cutoff, on the fine mesh with a search for lower electronic states, and on the coarse mesh, in our DFT code, 4 runs (128 to 129 atoms): 379 to 1,634 s each on 32 vCPUs (AMD EPYC, Intel Xeon).", "single points in PBEsol, RPBE, optB86b-vdW, in our DFT code, 2 runs (128 to 129 atoms): 97 to 3,564 s each on 8 vCPUs (AMD EPYC, Intel Xeon).", "relaxations of a reference crystal or molecule in each functional, in our DFT code, 8 runs (1 to 2 atoms): 7 to 26 s each on 8 vCPUs (AMD EPYC).", "a search for forms and paths with the learned potential PET-OMat-S 1.0, which only proposes structures (129 atoms): 788 s on 8 vCPUs (AMD EPYC).", "a stretch of the search for the lowest path, which is many r²SCAN relaxations and elastic bands, in our DFT code, 3 runs (129 atoms): 3 to 3,629 s each on 16 vCPUs (AMD EPYC, Intel Xeon).", "single points in HSE06, in our DFT code (129 atoms): 120 s on one H100."]}